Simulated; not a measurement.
{"series": "Interstitials at the extrinsic stacking fault on (1 1 1) in zinc-blende SiC", "what_changes": "the guest", "about": "These values are gathered from the members' own records, and the series may have further members that aren't given here. A pair of members is compared in the methods that have both. The methods disagree on it if two put it in opposite orders, each by more than any stated margin, and it's otherwise too close to tell if one is within that margin. Signs are counted likewise. A percentage is null where the mean size is within the margin. Agreement between methods doesn't show that they're right.", "quantities": [{"quantity": "the segregation energy on the lowest site found near the fault's middle, in eV", "methods_and_checks": ["Each energy is against a site far from the fault, and is negative where the fault binds the guest. The fault is polar: in r²SCAN an electron's potential energy steps by +0.253 eV across it, as the height rises towards the cation face. So a positive guest lies 0.253 eV higher anywhere below the fault, until free carriers screen the step. Its energies are shifted to count from the crystal on the other side, with the repeated cell's own field taken out. Every method takes r²SCAN's step, so they agree more than they otherwise would. r²SCAN relaxed a member in the DFT code, with plane waves and PAW, and any other functional is a single point on that structure, scaled to its own volume but for HSE06 and TASK. No segregation energy has been checked against a measurement."], "members": [{"member": "interstitial H, at a charge of +1", "r2SCAN": 0.038, "HSE06": 0.04, "PBEsol": 0.033}, {"member": "interstitial Li, at a charge of +1", "r2SCAN": 0.121, "HSE06": 0.124, "PBEsol": 0.124}, {"member": "interstitial Cu, at a charge of +1", "r2SCAN": 0.143, "HSE06": 0.141, "PBEsol": 0.149}], "agreement": {"margin": 0.01, "all methods": {"on_each_member's_sign": {"agree": 3, "disagree": 0}, "on_each_pair's_order": {"agree": 3, "disagree": 0}}, "HSE06 against r2SCAN": {"on_each_member's_sign": {"agree": 3, "disagree": 0}, "on_each_pair's_order": {"agree": 3, "disagree": 0}, "mean_difference": 0.001, "mean_absolute_difference_as_percent_of_the_mean_size": 2.3, "mean_absolute_difference_in_changes_between_members_as_percent_of_their_mean_size": 4.8}, "PBEsol against r2SCAN": {"on_each_member's_sign": {"agree": 3, "disagree": 0}, "on_each_pair's_order": {"agree": 3, "disagree": 0}, "mean_difference": 0.00133, "mean_absolute_difference_as_percent_of_the_mean_size": 4.6, "mean_absolute_difference_in_changes_between_members_as_percent_of_their_mean_size": 10.5}}}, {"quantity": "the segregation energy on the lowest site found in or beside the fault, in eV", "methods_and_checks": [{"for": ["interstitial He, neutral"], "about": "Each energy is against a site far from the fault, and is negative where the fault binds the guest. r²SCAN relaxed a member in the DFT code, with plane waves and PAW, and any other functional is a single point on that structure, scaled to its own volume but for HSE06 and TASK. No segregation energy has been checked against a measurement."}, {"for": ["interstitial Na, at a charge of +1"], "about": "Each energy is against a site far from the fault, and is negative where the fault binds the guest. The fault is polar: in r²SCAN an electron's potential energy steps by +0.253 eV across it, as the height rises towards the cation face. So a positive guest lies 0.253 eV higher anywhere below the fault, until free carriers screen the step. Its energies are shifted to count from the crystal on the other side, with the repeated cell's own field taken out. Every method takes r²SCAN's step, so they agree more than they otherwise would. r²SCAN relaxed a member in the DFT code, with plane waves and PAW, and any other functional is a single point on that structure, scaled to its own volume but for HSE06 and TASK. No segregation energy has been checked against a measurement."}], "members": [{"member": "interstitial He, neutral", "r2SCAN": -0.569, "HSE06": -0.556, "PBEsol": -0.532}, {"member": "interstitial Na, at a charge of +1", "r2SCAN": -1.291, "HSE06": -1.276, "PBEsol": -1.223}], "agreement": {"margin": 0.01, "all methods": {"on_each_member's_sign": {"agree": 2, "disagree": 0}, "on_each_pair's_order": {"agree": 1, "disagree": 0}}, "HSE06 against r2SCAN": {"on_each_member's_sign": {"agree": 2, "disagree": 0}, "on_each_pair's_order": {"agree": 1, "disagree": 0}, "mean_difference": 0.014, "mean_absolute_difference_as_percent_of_the_mean_size": 1.5, "mean_absolute_difference_in_changes_between_members_as_percent_of_their_mean_size": 0.3}, "PBEsol against r2SCAN": {"on_each_member's_sign": {"agree": 2, "disagree": 0}, "on_each_pair's_order": {"agree": 1, "disagree": 0}, "mean_difference": 0.0525, "mean_absolute_difference_as_percent_of_the_mean_size": 5.6, "mean_absolute_difference_in_changes_between_members_as_percent_of_their_mean_size": 4.3}}}]}